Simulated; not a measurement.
{"material": "amorphous Si₈₁La₁₉ oxynitride with 18% N", "family": "silicate, aluminate and oxynitride glasses", "design": {"Al": 0, "Mg": 0, "Sr": 0, "La": 19, "Y": 0, "Sc": 0, "Ta": 0, "Ti": 0, "nitrogen": 18}, "nominal_atomic_percent": {"Si": 29.48, "La": 6.92, "O": 52.16, "N": 11.45}, "method": "One small cell of this glass, which a learned potential quenched from the melt. r²SCAN in the DFT code relaxed the atoms without spin, in a cell whose volume the potential had set, and HSE06 was run on the result. A gap lies between a cell's highest filled and lowest empty levels at Γ, so tail and defect states count. The formation energy is from the elements' crystals and O₂ and N₂ molecules, with no correction. The quench is many orders of magnitude faster than any real melt's, and the glass has no hydrogen or pores, so a deposited film may be denser or lighter. This composition may crystallise, unmix or lose nitrogen when it is really melted.", "check_against_measurements": "None of these values has been checked against measurements.", "atoms_in_the_cell": {"La": 6, "N": 10, "O": 42, "Si": 24}, "shows_crystalline_order": false, "formation_energy_ev_per_atom": -2.674, "r2scan_gap_ev": 3.427, "hse06_gap_ev": 4.463, "relaxation": {"converged": true, "steps": 8, "energy_change_ev": -0.144, "largest_force_left_ev_per_angstrom": 0.024}, "structure_from_the_learned_potential": {"cubic_cell_side_angstrom": 10.528, "positions_angstrom": {"La": [[9.071, 3.394, 7.466], [3.549, 7.45, 0.895], [5.971, 10.24, 9.559], [10.289, 7.568, 3.838], [4.491, 2.646, 1.614], [1.284, 0.35, 3.16]], "N": [[9.004, 4.248, 2.456], [9.934, 1.761, 3.646], [2.711, 6.019, 5.055], [3.864, 8.579, 6.142], [6.979, 6.036, 1.504], [4.317, 3.8, 4.784], [1.82, 7.611, 7.124], [6.457, 5.123, 6.253], [10.154, 6.496, 1.56], [4.133, 1.587, 9.66]], "O": [[2.764, 1.638, 4.401], [0.567, 5.413, 8.422], [9.062, 3.722, 5.25], [5.819, 8.076, 0.224], [0.671, 4.394, 3.829], [6.095, 3.738, 0.466], [10.216, 8.219, 9.828], [1.519, 0.556, 9.449], [8.43, 8.472, 1.157], [0.584, 8.859, 1.794], [5.204, 6.372, 4.236], [7.782, 9.08, 8.84], [7.829, 6.313, 4.109], [6.496, 5.629, 9.094], [0.17, 1.986, 7.686], [3.643, 5.271, 2.447], [5.293, 10.06, 4.331], [8.608, 4.729, 10.35], [0.56, 4.262, 0.277], [6.624, 4.07, 3.65], [8.297, 0.708, 5.738], [2.511, 6.052, 10.15], [9.578, 7.506, 7.483], [0.198, 5.844, 5.94], [1.836, 3.645, 5.999], [5.934, 10.375, 6.809], [2.618, 1.11, 1.278], [3.572, 2.136, 6.986], [6.394, 8.574, 2.659], [7.414, 1.68, 8.038], [1.563, 8.99, 4.706], [10.082, 10.022, 8.007], [7.501, 0.489, 3.269], [3.555, 9.55, 10.305], [4.997, 3.786, 8.201], [9.609, 9.684, 4.061], [4.324, 6.236, 7.48], [1.819, 10.47, 6.903], [2.491, 3.649, 9.045], [5.49, 0.465, 1.716], [6.305, 2.331, 5.742], [6.481, 8.009, 5.772]], "Si": [[9.775, 3.433, 3.813], [0.434, 6.675, 7.371], [7.615, 5.15, 2.884], [0.763, 0.542, 8.013], [3.938, 5.339, 4.017], [5.575, 5.218, 7.791], [10.023, 8.023, 0.889], [3.294, 6.965, 6.452], [5.368, 9.238, 5.732], [9.779, 4.951, 1.033], [6.99, 1.12, 6.601], [1.364, 4.939, 5.188], [2.193, 9.089, 6.192], [8.842, 0.579, 4.189], [6.982, 5.004, 0.044], [3.129, 2.709, 5.524], [6.162, 10.183, 2.944], [1.576, 4.85, 9.645], [5.993, 3.782, 5.155], [2.913, 0.534, 10.29], [9.305, 8.743, 8.562], [6.956, 7.767, 1.339], [3.761, 2.756, 8.493], [6.542, 6.514, 5.157]]}}, "structure_relaxed_by_dft": {"cubic_cell_side_angstrom": 10.528, "positions_angstrom": {"La": [[9.119, 3.345, 7.458], [3.599, 7.454, 0.84], [6.004, 10.274, 9.654], [10.28, 7.606, 3.825], [4.47, 2.651, 1.643], [1.276, 0.385, 3.152]], "N": [[8.996, 4.274, 2.459], [9.928, 1.781, 3.65], [2.694, 6.016, 5.015], [3.859, 8.572, 6.105], [6.973, 6.03, 1.509], [4.319, 3.818, 4.865], [1.823, 7.608, 7.098], [6.473, 5.133, 6.267], [10.191, 6.515, 1.507], [4.129, 1.579, 9.667]], "O": [[2.801, 1.662, 4.386], [0.588, 5.444, 8.449], [9.033, 3.75, 5.242], [5.839, 8.079, 0.23], [0.662, 4.389, 3.83], [6.097, 3.72, 0.469], [10.245, 8.287, 9.817], [1.521, 0.497, 9.444], [8.427, 8.463, 1.117], [0.512, 8.915, 1.814], [5.168, 6.382, 4.282], [7.785, 9.07, 8.85], [7.801, 6.328, 4.102], [6.445, 5.645, 9.117], [0.236, 1.99, 7.687], [3.698, 5.152, 2.456], [5.284, 10.045, 4.304], [8.585, 4.754, 10.339], [0.536, 4.251, 0.264], [6.6, 4.077, 3.665], [8.306, 0.739, 5.752], [2.536, 6.015, 10.168], [9.589, 7.504, 7.5], [0.197, 5.822, 5.956], [1.843, 3.646, 5.998], [5.92, 10.375, 6.793], [2.605, 1.112, 1.274], [3.54, 2.1, 7.006], [6.436, 8.569, 2.664], [7.404, 1.649, 8.062], [1.584, 8.987, 4.662], [10.052, 10.047, 7.949], [7.499, 0.511, 3.274], [3.565, 9.557, 10.342], [4.993, 3.777, 8.179], [9.583, 9.697, 4.09], [4.313, 6.218, 7.448], [1.822, 10.462, 6.878], [2.485, 3.645, 9.039], [5.512, 0.414, 1.691], [6.322, 2.329, 5.76], [6.49, 8.018, 5.767]], "Si": [[9.76, 3.449, 3.823], [0.439, 6.669, 7.37], [7.597, 5.148, 2.892], [0.78, 0.522, 8.005], [3.943, 5.308, 4.026], [5.567, 5.214, 7.79], [10.028, 8.046, 0.867], [3.287, 6.956, 6.422], [5.365, 9.241, 5.714], [9.766, 4.976, 1.017], [6.99, 1.106, 6.618], [1.352, 4.933, 5.189], [2.18, 9.078, 6.16], [8.84, 0.599, 4.196], [6.961, 4.996, 0.048], [3.129, 2.703, 5.548], [6.187, 10.171, 2.939], [1.574, 4.837, 9.655], [5.996, 3.778, 5.184], [2.907, 0.534, 10.296], [9.307, 8.763, 8.56], [6.976, 7.761, 1.344], [3.762, 2.745, 8.499], [6.53, 6.516, 5.164]]}}, "run_times": ["a learned potential's quench at 7 K/ps in LAMMPS, 4 melts to a run, 4 runs (399 to 401 atoms): 4,328 to 5,704 s each on 4 vCPUs (AMD EPYC).", "a learned potential's quench of 6 small cells in LAMMPS (80 atoms): 199 s on 4 vCPUs (AMD EPYC).", "r²SCAN relaxation, 6 runs (77 to 82 atoms): 31 to 99 s each on 16 vCPUs (AMD EPYC, Intel Xeon).", "r²SCAN single point, 6 runs (77 to 82 atoms): 5 to 8 s each on 16 vCPUs (AMD EPYC, Intel Xeon).", "HSE06 single point, 6 runs (77 to 82 atoms): 12 to 28 s each on 16 vCPUs (AMD EPYC, Intel Xeon)."]}